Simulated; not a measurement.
{"material": "Cmcm ZrSi(111) on P-3m1 HfS₂(0001)", "family": "metals on semiconductors and insulators", "design": {"substrate": "HfS2", "film": "ZrSi", "fit": 1}, "method": "One abrupt interface between two stoichiometric slabs in vacuum, at 0 K, with the film strained to the substrate. Indices are on the axes of each space group's standard setting. Each crystal was relaxed beforehand in r²SCAN+rVV10 in VASP. The learned potential PET-MAD ranked its faces and endings, and with D3 chose the arrangement, and but for magnetic metals and some other magnets set the film's thinning and inner displacements and each slab's far face, which DFT holds as they are. r²SCAN+rVV10 in our DFT code (PAW, 480 eV, dipole correction) relaxed up to 6 Å on each side of the interface, and the same atoms of each slab alone, for up to three pairs of endings. The values are those of the pair with the highest work of separation less the cost of its two cuts, which is the potential's less what the bare slabs gain in DFT. Band edges are those of the unstrained bulk crystals in HSE06, plus any spin–orbit shift from r²SCAN in VASP, lined up by the atoms' potentials in each slab's middle, and followed to the interface along any field there.", "check_against_measurements": {"summary": "The barriers were compared with published measurements on 249 pairs, whatever face was measured and with a pair's two barriers related by its measured gap, and were 0.45 eV off for electrons and 0.53 for holes (root mean square), with the largest misses on wide gaps. Their differences between two substrates under one metal beat predicting none, though for electrons only narrowly without the gaps of over 5 eV, but those between two metals on one substrate didn't: they were 0.44 eV off against 0.38, though 70% of those measured at 0.2 eV or more had the right sign. The works were compared with those of 62 pairs, mostly from liquid drops on ceramics or glass and then raised by 28% (the median by which the solid metals' calculated surface energies exceed their liquids' measured surface tensions), and were 0.76 J/m² too high on average, most of all on nitrides, SiC and diamond, and their differences were worse than predicting none (1.04 against 0.54 J/m²). The dipole is unchecked. Where two metals' barriers were calculated to differ by 0.65 eV or more, the measured difference was typically a third of that, so a ranking of metals is the calculation's, and may not hold in real contacts. The 25 electron barriers that were calculated at 0.6 eV or less, with 1.5 eV or more for holes, were 0.5 eV too low on average. About a fifth of the library was added after this comparison: most of its magnets, ordered alloys and semimetals, every crystal of over 24 atoms, and those with Pr, Nd or a noble gas. Eleven electron barriers with those metals, seven of them Cr's, were then 0.77 eV off, or 0.43 without Cr on BN, which was 2.2 eV too low. Three more were stopped unfinished.", "properties": {"electron barrier": {"bar": "missed, with an error in a change of substrate of 0.63 eV, against a bar of 0.40 and 1.31 for predicting no change", "least_change_taken_as_resolved": "0.65 eV"}, "hole barrier": {"bar": "missed, with an error in a change of substrate of 0.80 eV, against a bar of 0.40 and 1.71 for predicting no change", "least_change_taken_as_resolved": "0.8 eV"}}, "failed": {"a barrier's change between two metals on one substrate": "an error of 0.44 eV, against a bar of 0.40 and 0.38 for predicting no change", "work of separation": "an error in a change of 1.04 J/m², against a bar of 0.45 and 0.54 for predicting no change"}}, "known_limit": "Against measurements of liquid metals on crystals with a gap, this method's works of separation did worse than predicting no change. They are those of ideal, clean faces, and can be many times the measured ones, above all on diamond, SiC and nitrides.", "warnings": ["Nothing tests how far the two crystals would react in time, or whether this interface could be grown. Other faces, endings or oxygen contents can give very different values."], "caution": "Some of these results are doubtful; see the notes after them.", "substrate": {"formula": "HfS2", "space_group": "P-3m1", "lattice_lengths_A": [3.63, 3.63, 5.885], "face": "(0001)", "cells_in_the_ending": 1, "outer_planes_before_relaxing": "S, Hf at 1.4 Å, S at 2.9 Å", "on_the_relaxed_bare_face": "each element's outermost atom lies at a depth of 0.0 Å for S and 1.4 Å for Hf", "hse06_gap_eV": 1.85, "r2scan_rvv10_gap_without_spin_orbit_coupling_eV": 1.33, "spin_orbit_coupling_included": true, "bare_ionisation_energy_eV": 6.81, "bare_electron_affinity_eV": 4.96}, "film": {"formula": "ZrSi", "space_group": "Cmcm", "lattice_lengths_A": [3.763, 9.933, 3.751], "face": "(111)", "cells_in_the_ending": 1, "outer_planes_before_relaxing": "ZrSi, ZrSi at 0.8 Å, ZrSi at 2.7 Å", "on_the_relaxed_bare_face": "each element's outermost atom lies at a depth of 0.0 Å for Si and 0.4 Å for Zr", "note": "The lattice lengths are the unstrained crystal's, and the bare levels the strained film's.", "bare_work_function_eV": 4.16}, "fit": "3 cells of ZrSi(111) on 7 of HfS₂(0001), with [11-2] along [1-100], in 79.9 Å² and 144 atoms; the film is strained by +0.8% and −3.3% in the plane and +0.8% along its normal", "values": {"electron_barrier_eV": 0.24, "hole_barrier_eV": 1.61, "work_of_separation_J_per_m2": 0.75, "shortest_distance_across_A": 2.66, "interface_dipole_eV": -1.04}, "standard_errors": {"electron_barrier_eV": 0.2, "hole_barrier_eV": 0.2, "interface_dipole_eV": 0.2}, "definitions": {"electron_barrier_eV": "The substrate's conduction edge less the Fermi level.", "hole_barrier_eV": "The Fermi level less the substrate's valence edge.", "work_of_separation_J_per_m2": "The energy to part the interface into two relaxed slabs, with the film still strained.", "shortest_distance_across_A": "The shortest distance between an atom of the substrate and one of the film.", "interface_dipole_eV": "How far joining raises the film's levels against the substrate's, from where a common vacuum level puts them.", "standard_errors": "Rough allowances for tied endings, a field in a slab, charge in r²SCAN's bands or a semimetal's gap on the k-mesh. They aren't statistical, and leave out the method's own error."}, "search": ["the learned potential PET-MAD, with D3's dispersion, relaxed 32 placings, and has a work of separation of 0.95 J/m² for this one", "HfS₂ ends, before relaxing and in one cell of its face, in S, Hf at 1.4 Å, S at 2.9 Å", "ZrSi ends, before relaxing and in one cell of its face, in ZrSi, ZrSi at 0.8 Å, ZrSi at 2.7 Å"], "other_endings": [], "bonding": "shortest distance across 2.66 Å (Zr–S, the film's atom first); contacts within 1.17 times their covalent radii and 0.7 Å of both atoms' shortest: Zr–S 7.5 per nm² at 2.66–3.19 Å", "structure": {"cell_A": [[0.0, 6.287, 0.0], [-12.704, -3.144, 0.0], [0.0, 0.0, 48.0]], "symbols": "S Hf S S Hf S S Hf S S Hf S S Hf S S Hf S S Hf S S Hf S S Hf S S Hf S S Hf S S Hf S S Hf S S Hf S S Hf S S Hf S S Hf S S Hf S S Hf S S Hf S S Hf S S Hf S S Hf S S Hf S S Hf S S Hf S S Hf S S Hf S Si Zr Zr Si Si Zr Zr Si Si Zr Zr Si Si Zr Zr Si Si Zr Zr Si Si Zr Zr Si Si Zr Zr Si Si Zr Zr Si Si Zr Zr Si Si Zr Zr Si Si Zr Zr Si Si Zr Zr Si Si Zr Zr Si Si Zr Zr Si Si Zr Zr Si", "substrate_atoms": 84, "positions_from_the_learned_potential_A": [[-9.08, 1.04, 6.93], [-10.89, -0.01, 8.36], [-10.89, 2.09, 9.8], [-9.07, 1.05, 12.81], [-10.89, -0.0, 14.24], [-10.89, 2.1, 15.68], [-9.07, 1.05, 18.69], [-10.89, -0.0, 20.13], [-10.89, 2.1, 21.56], [-9.08, 1.04, 24.49], [-10.87, 0.02, 25.96], [-10.8, 2.13, 27.47], [-5.45, 1.04, 6.93], [-7.27, -0.01, 8.36], [-7.26, 2.09, 9.8], [-5.44, 1.05, 12.81], [-7.26, -0.0, 14.24], [-7.26, 2.1, 15.68], [-5.44, 1.05, 18.69], [-7.26, -0.0, 20.13], [-7.26, 2.1, 21.56], [-5.46, 1.05, 24.45], [-7.25, -0.01, 25.88], [-7.22, 2.1, 27.36], [-7.26, 4.18, 6.93], [-9.08, 3.13, 8.36], [-9.08, -1.06, 9.8], [-7.26, 4.19, 12.81], [-9.07, 3.14, 14.24], [-9.07, -1.05, 15.68], [-7.26, 4.19, 18.69], [-9.07, 3.14, 20.13], [-9.07, -1.05, 21.56], [-7.26, 4.2, 24.47], [-9.07, 3.15, 25.86], [-9.08, -1.06, 27.4], [-1.82, 1.04, 6.93], [-3.64, -0.01, 8.36], [-3.63, 2.09, 9.8], [-1.81, 1.05, 12.81], [-3.63, -0.0, 14.24], [-3.63, 2.1, 15.68], [-1.81, 1.05, 18.69], [-3.63, -0.0, 20.13], [-3.63, 2.1, 21.56], [-1.75, 1.05, 24.52], [-3.66, 0.03, 25.85], [-3.63, 2.1, 27.31], [-3.63, 4.18, 6.93], [-5.45, 3.13, 8.36], [-5.45, -1.06, 9.8], [-3.63, 4.19, 12.81], [-5.44, 3.14, 14.24], [-5.44, -1.05, 15.68], [-3.63, 4.19, 18.69], [-5.44, 3.14, 20.13], [-5.44, -1.05, 21.56], [-3.58, 4.21, 24.46], [-5.4, 3.17, 25.85], [-5.46, -1.05, 27.41], [-10.89, -2.1, 6.93], [-0.01, 6.27, 8.36], [-0.0, 2.09, 9.8], [-10.89, -2.1, 12.81], [0.0, 0.0, 14.24], [-0.0, 2.1, 15.68], [-10.89, -2.1, 18.69], [0.0, 0.0, 20.13], [-0.0, 2.1, 21.56], [-10.9, -2.07, 24.51], [-12.64, 3.14, 25.96], [-12.68, -1.05, 27.49], [-0.0, 4.18, 6.93], [-1.82, 3.13, 8.36], [-1.82, 5.23, 9.8], [-0.0, 4.19, 12.81], [-1.81, 3.14, 14.24], [-1.81, 5.24, 15.68], [-0.0, 4.19, 18.69], [-1.81, 3.14, 20.13], [-1.81, 5.24, 21.56], [-12.68, 1.07, 24.55], [-1.81, 3.14, 25.9], [-1.84, 5.27, 27.4], [-6.51, 2.19, 41.07], [-8.25, 4.18, 40.69], [-9.05, 1.02, 40.18], [-10.78, 3.09, 40.27], [-9.09, 3.2, 38.37], [-6.57, 2.12, 38.23], [-11.65, 2.1, 37.68], [-9.16, 1.0, 37.49], [-11.66, -1.98, 35.82], [-9.15, 3.22, 35.64], [-10.0, 0.04, 35.09], [-11.73, 2.1, 34.92], [-10.01, 2.24, 33.21], [-11.74, -1.99, 33.06], [-8.36, -2.02, 32.55], [-10.09, 0.04, 32.29], [-12.59, -2.96, 30.58], [-10.14, 2.23, 30.45], [-6.68, 2.2, 29.96], [-8.38, 4.2, 29.81], [-2.28, 5.34, 41.07], [-4.01, 1.03, 40.69], [-4.82, 4.16, 40.18], [-6.55, -0.05, 40.27], [-4.86, 0.06, 38.37], [-2.34, 5.27, 38.23], [-7.42, -1.04, 37.68], [-4.93, 4.14, 37.49], [-7.42, 1.16, 35.82], [-4.92, 0.08, 35.64], [-5.76, 3.18, 35.09], [-7.5, -1.04, 34.92], [-5.77, -0.9, 33.21], [-7.52, 1.15, 33.04], [-4.12, 1.13, 32.54], [-5.84, 3.19, 32.34], [-8.37, 0.17, 30.54], [-5.86, -0.92, 30.43], [-2.4, 5.34, 29.99], [-4.14, 1.07, 29.79], [-10.75, -0.95, 41.07], [-12.48, 1.03, 40.69], [-0.58, 1.02, 40.18], [-2.31, 3.09, 40.27], [-0.62, 3.2, 38.37], [-10.81, -1.02, 38.23], [-3.18, 2.1, 37.68], [-0.69, 1.0, 37.49], [-3.19, 4.31, 35.82], [-0.68, 3.22, 35.64], [-1.53, 0.04, 35.09], [-3.26, 2.1, 34.92], [-1.53, 2.24, 33.25], [-3.28, 4.29, 33.06], [-12.59, 1.13, 32.58], [-1.6, 0.04, 32.37], [-4.13, 3.31, 30.56], [-1.63, 2.22, 30.55], [-10.91, -0.92, 29.78], [-12.65, 1.08, 29.9]], "relaxed_positions_A": [[-9.08, 1.04, 6.93], [-10.89, -0.01, 8.36], [-10.89, 2.09, 9.8], [-9.07, 1.05, 12.81], [-10.89, 0.0, 14.24], [-10.89, 2.1, 15.68], [-9.07, 1.05, 18.69], [-10.89, 0.0, 20.13], [-10.89, 2.1, 21.56], [-9.07, 1.03, 24.48], [-10.86, 0.02, 25.98], [-10.8, 2.13, 27.44], [-5.45, 1.04, 6.93], [-7.27, -0.01, 8.36], [-7.26, 2.09, 9.8], [-5.44, 1.05, 12.81], [-7.26, 0.0, 14.24], [-7.26, 2.1, 15.68], [-5.44, 1.05, 18.69], [-7.26, 0.0, 20.13], [-7.26, 2.1, 21.56], [-5.48, 1.04, 24.45], [-7.26, -0.03, 25.91], [-7.24, 2.09, 27.39], [-7.26, 4.18, 6.93], [-9.08, 3.13, 8.36], [-9.08, -1.06, 9.8], [-7.26, 4.19, 12.81], [-9.07, 3.14, 14.24], [-9.07, -1.05, 15.68], [-7.26, 4.19, 18.69], [-9.07, 3.14, 20.13], [-9.07, -1.05, 21.56], [-7.25, 4.19, 24.47], [-9.08, 3.13, 25.84], [-9.07, -1.09, 27.39], [-1.82, 1.04, 6.93], [-3.64, -0.01, 8.36], [-3.63, 2.09, 9.8], [-1.81, 1.05, 12.81], [-3.63, 0.0, 14.24], [-3.63, 2.1, 15.68], [-1.81, 1.05, 18.69], [-3.63, 0.0, 20.13], [-3.63, 2.1, 21.56], [-1.75, 1.04, 24.53], [-3.66, 0.01, 25.83], [-3.65, 2.05, 27.31], [-3.63, 4.18, 6.93], [-5.45, 3.13, 8.36], [-5.45, -1.06, 9.8], [-3.63, 4.19, 12.81], [-5.44, 3.14, 14.24], [-5.44, -1.05, 15.68], [-3.63, 4.19, 18.69], [-5.44, 3.14, 20.13], [-5.44, -1.05, 21.56], [-3.57, 4.17, 24.48], [-5.41, 3.15, 25.88], [-5.44, -1.06, 27.4], [-10.89, -2.1, 6.93], [-0.01, 6.27, 8.36], [-0.0, 2.09, 9.8], [-10.89, -2.1, 12.81], [0.0, 0.0, 14.24], [0.0, 2.1, 15.68], [-10.89, -2.1, 18.69], [0.0, 0.0, 20.13], [0.0, 2.1, 21.56], [-10.9, -2.08, 24.5], [-12.65, 3.14, 25.96], [-12.66, -1.07, 27.52], [-0.0, 4.18, 6.93], [-1.82, 3.13, 8.36], [-1.82, 5.23, 9.8], [0.0, 4.19, 12.81], [-1.81, 3.14, 14.24], [-1.81, 5.24, 15.68], [0.0, 4.19, 18.69], [-1.81, 3.14, 20.13], [-1.81, 5.24, 21.56], [-12.69, 1.05, 24.57], [-1.8, 3.12, 25.97], [-1.85, 5.28, 27.42], [-6.57, 2.22, 41.15], [-8.3, 4.21, 40.77], [-9.11, 1.04, 40.26], [-10.84, 3.12, 40.35], [-9.15, 3.23, 38.45], [-6.63, 2.15, 38.31], [-11.71, 2.13, 37.76], [-9.22, 1.03, 37.57], [-11.71, -1.95, 35.89], [-9.21, 3.25, 35.72], [-10.06, 0.07, 35.17], [-11.79, 2.13, 35.0], [-10.03, 2.24, 33.3], [-11.77, -1.97, 33.13], [-8.36, -2.02, 32.61], [-10.09, 0.05, 32.36], [-12.58, -2.95, 30.61], [-10.12, 2.23, 30.56], [-6.67, 2.21, 29.99], [-8.37, 4.22, 29.86], [-2.34, 5.37, 41.15], [-4.07, 1.06, 40.77], [-4.87, 4.19, 40.26], [-6.61, -0.02, 40.35], [-4.92, 0.09, 38.45], [-2.4, 5.3, 38.31], [-7.47, -1.01, 37.76], [-4.98, 4.17, 37.57], [-7.48, 1.19, 35.89], [-4.97, 0.11, 35.72], [-5.82, 3.21, 35.17], [-7.55, -1.01, 35.0], [-5.8, -0.89, 33.29], [-7.55, 1.16, 33.11], [-4.12, 1.13, 32.61], [-5.84, 3.2, 32.4], [-8.36, 0.18, 30.56], [-5.85, -0.92, 30.53], [-2.39, 5.34, 30.02], [-4.12, 1.09, 29.83], [-10.81, -0.92, 41.15], [-12.54, 1.06, 40.77], [-0.64, 1.04, 40.26], [-2.37, 3.12, 40.35], [-0.68, 3.23, 38.45], [-10.86, -0.99, 38.31], [-3.24, 2.13, 37.76], [-0.75, 1.03, 37.57], [-3.24, 4.34, 35.89], [-0.74, 3.25, 35.72], [-1.59, 0.07, 35.17], [-3.32, 2.13, 35.0], [-1.56, 2.26, 33.33], [-3.3, 4.31, 33.14], [-12.6, 1.13, 32.63], [-1.61, 0.06, 32.43], [-4.1, 3.32, 30.59], [-1.61, 2.23, 30.65], [-10.91, -0.93, 29.83], [-12.62, 1.09, 29.94]], "largest_force_eV_per_A": 0.022}, "notes_on_the_results": {"warnings": ["The Fermi level has reached r²SCAN's own conduction band, whose carriers hold it back, so the barriers are less sure. The edges are read just behind the relaxed atoms."]}, "run_times": ["structure search with the learned potential PET-MAD and D3 (144 atoms): 150 s on 16 vCPUs (AMD EPYC).", "r²SCAN+rVV10 potentials and edges of a bulk crystal in our DFT code (3 atoms): 5 s on 16 vCPUs (AMD EPYC).", "HSE06 band edges of a bulk crystal in our DFT code (3 atoms): 8 s on 16 vCPUs (AMD EPYC).", "r²SCAN+rVV10 relaxation of a slab in our DFT code, 3 runs (60 to 144 atoms): 51 to 774 s each on 16 vCPUs (AMD EPYC).", "r²SCAN+rVV10 single point of a slab in our DFT code (144 atoms): 596 s on 60 vCPUs (Intel Xeon).", "r²SCAN+rVV10 single point of a slab in our DFT code, 2 runs (60 to 84 atoms): 116 to 159 s each on 16 vCPUs (AMD EPYC, Intel Xeon)."]}